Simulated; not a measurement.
{"formula": "K2LiPt2O6", "space_group": "C2/m", "property": "orbital make-up of the electronic states", "method": {"name": "r²SCAN, with Löwdin's projections of the states", "program": "our DFT code", "known_error": "In our tests on 61 crystals, our DFT code and VASP agreed within 0.05 eV on a centre and 1 point on a share nine times in ten, but another choice of orbitals often changes a share by 10 to 60% of itself, and typically moves a centre by 0.1 eV, or by 0.3 for an early metal's d and 0.7 for a metal's p."}, "notes": ["Our DFT code projects the states on free atoms' orbitals, made orthogonal by Löwdin's method, and our own script averages over energy, so counts and shares are approximate.", "A shell's centre is the mean energy of the middle 80% of its filled states, over all its element's atoms, and its marks are the means around their 10% and 90% points. Its count includes its share of the bonds, so a formally empty shell has one too.", "What a shell has below the lowest energy that is counted, as in the 2s bands of N, O and F, is left out, so its count can be short.", "Energies are from the Fermi level, and states are counted down to −12 eV, or −17 for K 3p. A shell may have gaps between its marks, so its centre is a mean and needn't be a level. Weight in a distant band can pull a mark far out, and the centre too.", "Densities of states are of both spins, and are converged to about 5%, except beside narrow peaks and in dips. Those at the Fermi level are averaged over about 0.1 eV, so beside a steep edge they take in its tail.", "The empty d shell of K isn't projected on, though those of Ca, Sr and Ba are. So the other atoms' figures take in part of that weight, and can read up to about a fifth higher than they would beside one of those three.", "The rest of the states lies in shells that aren't named, such as most elements' outer s, or in no orbital, as between the atoms. Most metals' empty p shells aren't projected on, so their neighbours' counts and shares take in part of that weight.", "These states are calculated without spin–orbit coupling, which would split Pt 5d.", "The remaining notes are on the crystal's structure and ground state.", "Without a U, r²SCAN can turn an insulating oxide or halide with moments into a metal.", "r²SCAN can give a metal moments that are too large, or that the real one lacks, and can choose the wrong order."], "caution": "The crystal's structure or ground state is in some doubt; see the notes after the results.", "values": {"filled_shells": {"K 3p": {"electrons_per_atom": 5.9, "centre_eV": -12.9, "lower_mark_eV": -13.5, "upper_mark_eV": -12.5}, "Pt 5d": {"electrons_per_atom": 7.5, "centre_eV": -3.9, "lower_mark_eV": -6.6, "upper_mark_eV": -0.4}, "O 2p": {"electrons_per_atom": 4.9, "centre_eV": -3.18, "lower_mark_eV": -6.2, "upper_mark_eV": -0.6}}, "states_at_the_fermi_level_per_eV_per_atom": 0.48, "mean_states_per_eV_per_atom_in_ranges_from_the_fermi_level": {"−1.5 to 0 eV": 0.61, "−0.3 to 0 eV": 0.91, "0 to 0.3 eV": 0.29, "0 to 1.5 eV": 0.062}, "shares_at_the_fermi_level_percent": {"O 2p": 56, "Pt 5d": 40, "the rest": 4}, "states_at_the_fermi_level_per_eV_per_atom_of_its_element": {"Pt 5d": 1.06, "O 2p": 0.5}}, "structure": {"cell": {"a": 5.296, "b": 9.349, "c": 6.247, "beta": 104.93}, "sites": [["K", "4g", 0, 0.16, 0], ["Li", "2c", 0, 0, 0.5], ["Pt", "4h", 0, 0.3354, 0.5], ["O", "4i", 0.3028, 0, 0.3273], ["O", "8j", 0.2255, 0.1771, 0.6691]], "relaxed_in": "r²SCAN", "starting_structure": "a guess, made by putting other elements into another crystal's structure, and relaxing or resizing it with learned potentials"}, "ground_state": {"method": "r²SCAN", "program": "our DFT code", "energy_above_hull_meV_per_atom": 6, "magnetic_order": "ferromagnetic", "kind_of_order_is_decided_in_this_method": false}, "notes_on_the_results": {"notes": ["Within 1.5 eV of the Fermi level the density of states, per eV and atom and averaged over about 0.1 eV, is highest (1.04) at −0.20 eV. It stays above half of that from −0.78 to −0.03 eV. Within 1.5 eV of the Fermi level it is lowest (0.000) at +1.40 eV.", "The remaining notes are on the crystal's structure and ground state.", "The magnetic order is undecided, since the lowest states are too close to rank with confidence.", "The ground state's Fermi level lies about 0.4 eV below a gap of about 2.0 eV, with 1 hole between them for every 11 atoms.", "The moments vanish in a run with spin–orbit coupling, so the magnetic order that is given may exist only without it."]}, "run_times": {"this_property": ["Our DFT code, r²SCAN single point with density of states (11 atoms, 384 k-points, 2,475-point k-mesh for the density of states, spin-polarised): 88 s on 16 vCPUs (Intel Xeon)."]}}